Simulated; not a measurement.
{"formula": "Pd3In2Se2", "space_group": "R-3m", "property": "Bader charges", "method": {"name": "r²SCAN, with Bader's analysis of the density", "program": "our DFT code", "known_error": "In our tests on over 100 crystals, our DFT code's and VASP's mean charges of an element differed by 0.01 e in the median, and by about 0.3 e at most, in perchlorates, where our DFT code's match a calculation with all the electrons."}, "notes": ["A Bader charge is not an oxidation state: in a salt it's usually smaller, and in an alloy it also counts how the atoms share the space.", "Our own script averages the atoms' charges, and gives any maximum of the density on a bond between two like atoms of a non-metal or metalloid to those atoms.", "Electrons between the atoms, as in an electride, count as an atom's unless the density has a maximum there."], "structure": {"cell": {"a": 5.779, "c": 14.405}, "sites": [["Pd", "9d", 0.5, 0, 0.5], ["In", "3a", 0, 0, 0], ["In", "3b", 0, 0, 0.5], ["Se", "6c", 0, 0, 0.2916]], "relaxed_in": "r²SCAN", "starting_structure": "a guess, made by putting other elements into another crystal's structure, and relaxing or resizing it with learned potentials"}, "values": {"mean_charges_e": {"Pd": -0.22, "In": 0.77, "Se": -0.45}, "mean_basin_volumes_Å3": {"Pd": 17.9, "In": 19.6, "Se": 23.0}}, "ground_state": {"method": "r²SCAN", "program": "our DFT code", "energy_above_hull_meV_per_atom": 69, "magnetic_order": "none"}, "run_times": {"this_property": ["Our DFT code, r²SCAN single point with Bader charges (7 atoms, 9×9×9 k-mesh): 20 s on 4 vCPUs (AMD EPYC)."]}}